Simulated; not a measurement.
{"series": "The wires of Mo2N (fcc metal with ordered N in half of its octahedral holes) along [100]", "what_changes": "the diameter, and with it the cross-section's shape and any surplus element", "about": "These values are gathered from the members' own records, and the series may have further members that aren't given here. A pair of members is compared in the methods that have both. The methods disagree on it if two put it in opposite orders, each by more than any stated margin, and it's otherwise too close to tell if one is within that margin. Signs are counted likewise. A percentage is null where the mean size is within the margin. Agreement between methods doesn't show that they're right.", "quantities": [{"quantity": "the ballistic conductance per area along [100], in 1/(fΩ m²)", "methods_and_checks": [{"for": ["0.46 nm, of Mo4N2", "0.80 nm, of Mo12N6", "0.93 nm, of Mo16N8"], "about": "Plane-wave DFT in VASP, for perfect, free-standing cuts through the crystal, relaxed in r²SCAN in their shortest repeat, and scaled to each other method's lattice. PBEsol+SOC has spin–orbit coupling. Sizes are nominal. The ballistic conductance counts the open channels at 300 K, and isn't a resistivity. It hasn't been checked against measurements."}, {"for": ["0.57 nm, of Mo6N3"], "about": "Plane-wave DFT in VASP, for perfect, free-standing cuts through the crystal, relaxed in r²SCAN in their shortest repeat, and scaled to each other method's lattice. Sizes are nominal. The ballistic conductance counts the open channels at 300 K, and isn't a resistivity. It hasn't been checked against measurements."}], "members": [{"member": "0.46 nm, of Mo4N2", "note": "It has moments in r²SCAN, unlike the bulk in these runs. r²SCAN tends to overestimate a metal's moments, so they may be too large or spurious. In r²SCAN two starts ended in different states of the spins, and this is the lowest that we found. PBEsol's state has some spin, which PBEsol+SOC leaves out, so their difference needn't have the size, or even the sign, of spin–orbit coupling's own effect. In PBEsol and RPBE two starts ended in different states of the spins. ", "r²SCAN": 1.06, "PBEsol": 1.02, "RPBE": 0.959, "PBEsol+SOC": 1.09}, {"member": "0.57 nm, of Mo6N3", "note": "An atom moved by 0.8 Å from the ideal cut, so this has partly rebuilt itself, and may no longer have the named faces or the crystal's packing. It has moments in r²SCAN, unlike the bulk in these runs. r²SCAN tends to overestimate a metal's moments, so they may be too large or spurious. In r²SCAN, PBEsol and RPBE it has a gap, so only thermal carriers conduct, and their number is very unsure, as these functionals usually underestimate gaps. The work function is then counted from within that gap.", "r²SCAN": 0.0108, "PBEsol": 0.027, "RPBE": 0.021}, {"member": "0.80 nm, of Mo12N6", "note": "An atom moved by 0.9 Å from the ideal cut, so this has partly rebuilt itself, and may no longer have the named faces or the crystal's packing.", "r²SCAN": 0.66, "PBEsol": 0.687, "RPBE": 0.652, "PBEsol+SOC": 0.609}, {"member": "0.93 nm, of Mo16N8", "r²SCAN": 0.643, "PBEsol": 0.628, "RPBE": 0.609, "PBEsol+SOC": 0.587}], "agreement": {"margin": 0.03, "all methods": {"on_each_member's_sign": {"agree": 3, "disagree": 0, "too_close_to_tell": 1}, "on_each_pair's_order": {"agree": 5, "disagree": 0, "too_close_to_tell": 1}}, "PBEsol against r²SCAN": {"on_each_member's_sign": {"agree": 3, "disagree": 0, "too_close_to_tell": 1}, "on_each_pair's_order": {"agree": 5, "disagree": 0, "too_close_to_tell": 1}, "mean_difference": -0.00295, "mean_absolute_difference_as_percent_of_the_mean_size": 4.1, "mean_absolute_difference_in_changes_between_members_as_percent_of_their_mean_size": 7.3}, "RPBE against r²SCAN": {"on_each_member's_sign": {"agree": 3, "disagree": 0, "too_close_to_tell": 1}, "on_each_pair's_order": {"agree": 5, "disagree": 0, "too_close_to_tell": 1}, "mean_difference": -0.0332, "mean_absolute_difference_as_percent_of_the_mean_size": 6.5, "mean_absolute_difference_in_changes_between_members_as_percent_of_their_mean_size": 11.4}, "PBEsol+SOC against r²SCAN": {"on_each_member's_sign": {"agree": 3, "disagree": 0}, "on_each_pair's_order": {"agree": 2, "disagree": 0, "too_close_to_tell": 1}, "mean_difference": -0.0257, "mean_absolute_difference_as_percent_of_the_mean_size": 5.8, "mean_absolute_difference_in_changes_between_members_as_percent_of_their_mean_size": 20.6}}}, {"quantity": "the excess energy over the bulk and any surplus element, for the nominal surface, in J/m²", "methods_and_checks": [{"for": ["0.46 nm, of Mo4N2", "0.80 nm, of Mo12N6", "0.93 nm, of Mo16N8"], "about": "Plane-wave DFT in VASP, for perfect, free-standing cuts through the crystal, relaxed in r²SCAN in their shortest repeat, and scaled to each other method's lattice. PBEsol+SOC has spin–orbit coupling. Sizes are nominal. The ballistic conductance counts the open channels at 300 K, and isn't a resistivity. It hasn't been checked against measurements."}, {"for": ["0.57 nm, of Mo6N3"], "about": "Plane-wave DFT in VASP, for perfect, free-standing cuts through the crystal, relaxed in r²SCAN in their shortest repeat, and scaled to each other method's lattice. Sizes are nominal. The ballistic conductance counts the open channels at 300 K, and isn't a resistivity. It hasn't been checked against measurements."}], "members": [{"member": "0.46 nm, of Mo4N2", "note": "It has moments in r²SCAN, unlike the bulk in these runs. r²SCAN tends to overestimate a metal's moments, so they may be too large or spurious. In r²SCAN two starts ended in different states of the spins, and this is the lowest that we found. PBEsol's state has some spin, which PBEsol+SOC leaves out, so their difference needn't have the size, or even the sign, of spin–orbit coupling's own effect. In PBEsol and RPBE two starts ended in different states of the spins. ", "r²SCAN": 2.38, "PBEsol": 2.58, "RPBE": 1.93}, {"member": "0.57 nm, of Mo6N3", "note": "An atom moved by 0.8 Å from the ideal cut, so this has partly rebuilt itself, and may no longer have the named faces or the crystal's packing. It has moments in r²SCAN, unlike the bulk in these runs. r²SCAN tends to overestimate a metal's moments, so they may be too large or spurious. In r²SCAN, PBEsol and RPBE it has a gap, so only thermal carriers conduct, and their number is very unsure, as these functionals usually underestimate gaps. The work function is then counted from within that gap.", "r²SCAN": 2.31, "PBEsol": 2.53, "RPBE": 1.87}, {"member": "0.80 nm, of Mo12N6", "note": "An atom moved by 0.9 Å from the ideal cut, so this has partly rebuilt itself, and may no longer have the named faces or the crystal's packing.", "r²SCAN": 2.23, "PBEsol": 2.44, "RPBE": 1.78}, {"member": "0.93 nm, of Mo16N8", "r²SCAN": 2.34, "PBEsol": 2.54, "RPBE": 1.9}], "agreement": {"margin": 0.03, "all methods": {"on_each_member's_sign": {"agree": 4, "disagree": 0}, "on_each_pair's_order": {"agree": 4, "disagree": 0, "too_close_to_tell": 2}}, "PBEsol against r²SCAN": {"on_each_member's_sign": {"agree": 4, "disagree": 0}, "on_each_pair's_order": {"agree": 5, "disagree": 0, "too_close_to_tell": 1}, "mean_difference": 0.208, "mean_absolute_difference_as_percent_of_the_mean_size": 9.0, "mean_absolute_difference_in_changes_between_members_as_percent_of_their_mean_size": 14.6}, "RPBE against r²SCAN": {"on_each_member's_sign": {"agree": 4, "disagree": 0}, "on_each_pair's_order": {"agree": 4, "disagree": 0, "too_close_to_tell": 2}, "mean_difference": -0.445, "mean_absolute_difference_as_percent_of_the_mean_size": 19.2, "mean_absolute_difference_in_changes_between_members_as_percent_of_their_mean_size": 8.3}}}]}